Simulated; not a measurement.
{"material": "Fm-3m Rb₂O(111) on I4₁/amd BaCu₂O₂(001)", "family": "junctions of semiconductors and insulators", "design": {"substrate": "BaCu2O2", "film": "Rb2O", "fit": 1}, "method": "One abrupt interface between two stoichiometric slabs in vacuum, at 0 K, with the film strained to the substrate. Indices are on the axes of each space group's standard setting. Each crystal was relaxed beforehand in r²SCAN+rVV10 in VASP. The learned potential PET-MAD ranked its faces and endings, and with D3 chose the arrangement, and but for magnetic metals and some other magnets set the film's thinning and inner displacements and each slab's far face, which DFT holds as they are. r²SCAN+rVV10 in our DFT code (PAW, 480 eV, dipole correction) relaxed up to 6 Å on each side of the interface, and the same atoms of each slab alone, for up to three pairs of endings. The values are those of the pair with the highest work of separation less the cost of its two cuts, which is the potential's less what the bare slabs gain in DFT. Band edges are those of the unstrained bulk crystals in HSE06, plus any spin–orbit shift from r²SCAN in VASP, lined up by the atoms' potentials in each slab's middle, and followed to the interface along any field there.", "check_against_measurements": {"summary": "The valence offsets were compared with published measurements on 103 pairs, whatever face was measured, and the conduction offsets on 40, many of them derived from measured gaps. They were 0.91 and 0.93 eV off (root mean square). Half of the valence offsets were within 0.38 eV, but 19 missed by over 1 eV, and the worst by 3.9 eV. Sorted afterwards, those with a face that is said to be made neutral by a partly filled plane, or with a warning of a field, did no better than predicting no change, and those with a gap of over 6 eV were about 1.2 eV off. The work and the dipole are unchecked. About a fifth of the library was added after this comparison: most of its magnets, ordered alloys and semimetals, every crystal of over 24 atoms, and those with Pr, Nd or a noble gas.", "properties": {"valence offset": {"bar": "missed, with a mean error in a change of 0.92 eV, against a bar of 0.35 and 1.76 for predicting no change", "least_change_taken_as_resolved": "0.95 eV"}, "conduction offset": {"bar": "missed, with a mean error in a change of 0.70 eV, against a bar of 0.35 and 1.42 for predicting no change", "least_change_taken_as_resolved": "0.95 eV"}}}, "known_limit": "Our DFT code often warns that a k-mesh, which is shifted off Γ, lacks the crystal's symmetry. For 107 bulk crystals with that warning, the HSE06 gaps were within 0.1 eV of VASP's. Its effect on the slabs is untested.", "warnings": ["Nothing tests how far the two crystals would react in time, or whether this interface could be grown. Other faces, endings or oxygen contents can give very different values."], "caution": "Some of these results are doubtful; see the notes after them.", "substrate": {"formula": "BaCu2O2", "space_group": "I4_1/amd", "lattice_lengths_A": [5.693, 5.693, 10.027], "face": "(001)", "cells_in_the_ending": 1, "outer_planes_before_relaxing": "Cu, BaO₂ at 1.3 Å, Cu₂ at 2.5 Å (the cut goes through a plane of Cu₂, and leaves it partly filled, with Cu)", "on_the_relaxed_bare_face": "each element's outermost atom lies at a depth of 0.0 Å for Ba, 0.0 Å for O and 0.1 Å for Cu", "hse06_gap_eV": 2.58, "r2scan_rvv10_gap_without_spin_orbit_coupling_eV": 1.58, "spin_orbit_coupling_included": true, "bare_ionisation_energy_eV": 4.15, "bare_electron_affinity_eV": 1.56}, "film": {"formula": "Rb2O", "space_group": "Fm-3m", "lattice_lengths_A": [6.706, 6.706, 6.706], "face": "(111)", "cells_in_the_ending": 1, "outer_planes_before_relaxing": "Rb, O at 1.0 Å, Rb at 1.9 Å", "on_the_relaxed_bare_face": "each element's outermost atom lies at a depth of 0.0 Å for Rb and 1.1 Å for O", "note": "The lattice lengths are the unstrained crystal's, and the bare levels the strained film's.", "hse06_gap_eV": 2.75, "r2scan_rvv10_gap_without_spin_orbit_coupling_eV": 1.77, "spin_orbit_coupling_included": true, "bare_ionisation_energy_eV": 2.35, "bare_electron_affinity_eV": -0.39}, "fit": "5 cells of Rb₂O(111) on 3 of BaCu₂O₂(001), with [1-21] along [110], in 97.2 Å² and 195 atoms; the film is strained by +1.9% and −2.0% in the plane and +0.3% along its normal", "values": {"valence_offset_eV": 0.37, "conduction_offset_eV": 0.53, "work_of_separation_J_per_m2": 1.01, "shortest_distance_across_A": 1.78, "interface_dipole_eV": -1.43, "alignment": "staggered (type II), with the lower conduction edge in BaCu₂O₂ and the higher valence edge in Rb₂O"}, "standard_errors": {}, "definitions": {"valence_offset_eV": "The film's valence edge less the substrate's.", "conduction_offset_eV": "The film's conduction edge less the substrate's.", "work_of_separation_J_per_m2": "The energy to part the interface into two relaxed slabs, with the film still strained.", "shortest_distance_across_A": "The shortest distance between an atom of the substrate and one of the film.", "interface_dipole_eV": "How far joining raises the film's levels against the substrate's, from where a common vacuum level puts them."}, "search": ["the learned potential PET-MAD, with D3's dispersion, relaxed 32 placings, and has a work of separation of 1.08 J/m² for this one", "BaCu₂O₂ ends, before relaxing and in one cell of its face, in Cu, BaO₂ at 1.3 Å, Cu₂ at 2.5 Å (the cut goes through a plane of Cu₂, and leaves it partly filled, with Cu)", "Rb₂O ends, before relaxing and in one cell of its face, in Rb, O at 1.0 Å, Rb at 1.9 Å"], "other_endings": [], "bonding": "shortest distance across 1.78 Å (O–Cu, the film's atom first); contacts within 1.17 times their covalent radii and 0.7 Å of both atoms' shortest: O–Cu 1.0 per nm² at 1.78 Å, O–Ba 2.1 per nm² at 2.41–2.45 Å, Rb–O 8.2 per nm² at 2.78–3.32 Å, Rb–Cu 7.2 per nm² at 3.01–3.73 Å, Rb–Ba 1.0 per nm² at 3.30 Å", "structure": {"cell_A": [[5.693, 5.693, 0.0], [-11.385, 5.693, 0.0], [0.0, 0.0, 51.2]], "symbols": "Cu O Ba O Cu Cu O Ba O Cu Cu O Ba O Cu Cu O Ba O Cu Cu O Ba O Cu Cu O Ba O Cu Cu O Ba O Cu Cu O Ba O Cu Cu O Ba O Cu Cu O Ba O Cu Cu O Ba O Cu Cu O Ba O Cu Cu O Ba O Cu Cu O Ba O Cu Cu O Ba O Cu Cu O Ba O Cu Cu O Ba O Cu Cu O Ba O Cu Cu O Ba O Cu Cu O Ba O Cu Cu O Ba O Cu Cu O Ba O Cu Cu O Ba O Cu Cu O Ba O Cu Rb O Rb Rb O Rb Rb O Rb Rb O Rb Rb O Rb Rb O Rb Rb O Rb Rb O Rb Rb O Rb Rb O Rb Rb O Rb Rb O Rb Rb O Rb Rb O Rb Rb O Rb Rb O Rb Rb O Rb Rb O Rb Rb O Rb Rb O Rb Rb O Rb Rb O Rb Rb O Rb Rb O Rb Rb O Rb", "substrate_atoms": 120, "positions_from_the_learned_potential_A": [[-5.71, 7.51, 6.63], [-5.73, 5.71, 6.6], [-2.85, 5.62, 6.56], [-2.85, 8.58, 6.98], [-1.5, 8.59, 8.18], [-4.21, 8.59, 8.17], [-5.7, 8.65, 9.24], [-5.7, 5.7, 9.2], [-8.54, 5.7, 9.28], [-2.85, 9.94, 10.43], [-2.85, 7.14, 10.44], [-2.85, 8.54, 11.64], [-5.69, 8.54, 11.74], [-5.69, 5.69, 11.85], [-4.27, 5.69, 13.0], [-1.42, 5.69, 13.0], [-2.85, 5.69, 14.15], [-2.85, 8.54, 14.25], [-0.0, 8.54, 14.35], [-5.69, 7.12, 15.5], [-5.69, 9.96, 15.5], [-5.69, 5.69, 16.65], [-2.85, 5.69, 16.76], [-2.85, 8.54, 16.86], [-1.42, 8.54, 18.01], [-4.27, 8.54, 18.01], [-5.69, 8.54, 19.16], [-5.69, 5.69, 19.26], [-8.54, 5.69, 19.37], [-2.86, 9.97, 20.54], [-2.86, 7.12, 20.53], [-2.89, 8.54, 21.69], [-5.75, 8.54, 21.86], [-5.64, 5.76, 21.83], [-4.12, 5.77, 22.84], [-1.41, 5.71, 22.95], [-2.81, 5.79, 24.1], [-3.26, 8.73, 24.73], [-5.36, 2.88, 24.57], [4.34, 4.58, 24.31], [-0.01, 1.82, 6.63], [-0.04, 0.02, 6.6], [-8.54, 5.62, 6.56], [2.84, 2.89, 6.98], [-7.19, 8.59, 8.18], [1.48, 2.89, 8.17], [-0.01, 2.95, 9.24], [-0.01, 0.01, 9.2], [2.84, 5.7, 9.28], [2.84, 4.25, 10.43], [-8.54, 7.14, 10.44], [2.85, 2.85, 11.64], [0.0, 2.85, 11.74], [5.69, 5.69, 11.85], [-9.96, 5.69, 13.0], [-7.12, 5.69, 13.0], [-8.54, 5.69, 14.15], [2.85, 2.85, 14.25], [-5.69, 8.54, 14.35], [0.0, 1.42, 15.5], [0.0, 4.27, 15.5], [0.0, 0.0, 16.65], [-8.54, 5.69, 16.76], [2.85, 2.85, 16.86], [-7.12, 8.54, 18.01], [1.42, 2.85, 18.01], [0.0, 2.85, 19.16], [0.0, 0.0, 19.26], [2.85, 5.69, 19.37], [2.88, 4.29, 20.55], [-8.51, 7.11, 20.52], [-8.53, 8.53, 21.67], [0.17, 2.8, 21.74], [0.11, 0.12, 21.71], [-9.81, 5.65, 22.76], [-7.15, 5.65, 22.84], [-8.51, 5.5, 24.04], [-8.66, 7.9, 24.87], [-5.93, 8.89, 24.56], [0.09, 4.39, 24.29], [-0.01, 7.51, 6.63], [-0.04, 5.71, 6.6], [2.85, 5.62, 6.56], [-2.85, 2.89, 6.98], [-1.5, 2.9, 8.18], [-4.21, 2.89, 8.17], [-5.7, 2.95, 9.24], [-0.01, 5.7, 9.2], [-2.85, 5.7, 9.28], [-2.85, 4.25, 10.43], [-2.85, 1.44, 10.44], [-2.85, 2.85, 11.64], [0.0, 8.54, 11.74], [-0.0, 5.69, 11.85], [1.42, 5.69, 13.0], [4.27, 5.69, 13.0], [2.85, 5.69, 14.15], [-2.85, 2.85, 14.25], [-0.0, 2.85, 14.35], [0.0, 7.12, 15.5], [-5.69, 4.27, 15.5], [0.0, 5.69, 16.65], [2.85, 5.69, 16.76], [-2.85, 2.85, 16.86], [-1.42, 2.85, 18.01], [-4.27, 2.85, 18.01], [-5.69, 2.85, 19.16], [0.0, 5.69, 19.26], [-2.85, 5.69, 19.37], [-2.87, 4.28, 20.51], [-2.86, 1.43, 20.5], [-2.91, 2.86, 21.64], [-0.15, 8.57, 22.0], [0.07, 5.73, 21.85], [1.55, 5.66, 22.92], [4.05, 5.85, 22.35], [3.03, 5.85, 24.0], [-2.81, 2.85, 24.12], [-0.03, 2.7, 24.86], [-5.06, 3.48, 26.25], [-2.31, 3.21, 44.64], [0.39, 2.5, 43.46], [4.18, 6.28, 42.51], [0.41, 2.51, 40.55], [4.23, 6.32, 39.56], [-2.23, 3.29, 38.59], [4.23, 6.32, 36.65], [-2.23, 3.29, 35.68], [0.43, 2.53, 34.71], [-2.23, 3.29, 32.77], [0.43, 2.53, 31.8], [4.26, 6.22, 30.73], [0.74, 2.56, 28.92], [4.18, 6.35, 28.04], [-1.84, 3.25, 27.26], [-5.72, 6.62, 44.64], [-3.03, 5.91, 43.46], [-4.93, 4.0, 42.51], [-3.0, 5.93, 40.55], [-4.88, 4.05, 39.56], [-5.64, 6.7, 38.59], [-4.88, 4.05, 36.65], [-5.64, 6.7, 35.68], [-2.98, 5.94, 34.71], [-5.64, 6.7, 32.77], [-2.98, 5.94, 31.8], [-4.97, 4.17, 30.73], [-2.95, 6.12, 28.78], [-4.77, 4.17, 27.86], [-5.46, 6.44, 25.92], [-1.17, 7.76, 44.64], [1.52, 7.05, 43.46], [-0.38, 5.14, 42.51], [1.55, 7.07, 40.55], [-0.33, 5.18, 39.56], [-1.09, 7.84, 38.59], [-0.33, 5.18, 36.65], [-1.09, 7.84, 35.68], [1.57, 7.08, 34.71], [-1.09, 7.84, 32.77], [1.57, 7.08, 31.8], [-0.35, 5.15, 30.91], [1.46, 7.2, 29.02], [-0.23, 5.14, 28.25], [-1.04, 6.62, 26.15], [2.25, 4.35, 44.64], [-6.45, 9.33, 43.46], [-8.35, 7.41, 42.51], [-6.42, 9.34, 40.55], [-8.3, 7.46, 39.56], [2.33, 4.43, 38.59], [-8.3, 7.46, 36.65], [2.33, 4.43, 35.68], [-6.4, 9.36, 34.71], [2.33, 4.43, 32.77], [-6.4, 9.36, 31.8], [-8.11, 7.44, 30.78], [-6.27, 9.15, 28.02], [-8.36, 7.51, 27.23], [2.18, 5.03, 26.79], [-10.28, 5.48, 44.64], [-7.58, 4.77, 43.46], [-3.79, 8.55, 42.51], [-7.56, 4.79, 40.55], [-3.74, 8.6, 39.56], [-10.2, 5.56, 38.59], [-3.74, 8.6, 36.65], [-10.2, 5.56, 35.68], [-7.54, 4.8, 34.71], [-10.2, 5.56, 32.77], [-7.54, 4.8, 31.8], [-3.75, 8.74, 30.78], [-7.65, 4.79, 28.08], [-3.52, 8.4, 27.14], [-10.97, 6.05, 26.27]], "relaxed_positions_A": [[-5.71, 7.51, 6.63], [-5.73, 5.71, 6.6], [-2.85, 5.62, 6.56], [-2.85, 8.58, 6.98], [-1.5, 8.59, 8.18], [-4.21, 8.59, 8.17], [-5.7, 8.65, 9.24], [-5.7, 5.7, 9.2], [-8.54, 5.7, 9.28], [-2.85, 9.94, 10.43], [-2.85, 7.14, 10.44], [-2.85, 8.54, 11.64], [-5.69, 8.54, 11.74], [-5.69, 5.69, 11.85], [-4.27, 5.69, 13.0], [-1.42, 5.69, 13.0], [-2.85, 5.69, 14.15], [-2.85, 8.54, 14.25], [0.0, 8.54, 14.35], [-5.69, 7.12, 15.5], [-5.69, 9.96, 15.5], [-5.69, 5.69, 16.65], [-2.85, 5.69, 16.76], [-2.85, 8.54, 16.86], [-1.42, 8.54, 18.01], [-4.27, 8.54, 18.01], [-5.69, 8.54, 19.16], [-5.69, 5.69, 19.26], [-8.54, 5.69, 19.37], [-2.87, 9.97, 20.54], [-2.86, 7.11, 20.54], [-2.89, 8.54, 21.69], [-5.74, 8.53, 21.86], [-5.66, 5.74, 21.84], [-4.15, 5.76, 22.87], [-1.42, 5.73, 22.95], [-2.82, 5.8, 24.1], [-3.23, 8.72, 24.73], [-5.4, 2.88, 24.54], [4.34, 4.58, 24.28], [-0.01, 1.82, 6.63], [-0.04, 0.02, 6.6], [-8.54, 5.62, 6.56], [2.84, 2.89, 6.98], [-7.19, 8.59, 8.18], [1.48, 2.89, 8.17], [-0.01, 2.95, 9.24], [-0.01, 0.01, 9.2], [2.84, 5.7, 9.28], [2.84, 4.25, 10.43], [-8.54, 7.14, 10.44], [2.85, 2.85, 11.64], [0.0, 2.85, 11.74], [5.69, 5.69, 11.85], [-9.96, 5.69, 13.0], [-7.12, 5.69, 13.0], [-8.54, 5.69, 14.15], [2.85, 2.85, 14.25], [-5.69, 8.54, 14.35], [0.0, 1.42, 15.5], [0.0, 4.27, 15.5], [0.0, 0.0, 16.65], [-8.54, 5.69, 16.76], [2.85, 2.85, 16.86], [-7.12, 8.54, 18.01], [1.42, 2.85, 18.01], [0.0, 2.85, 19.16], [0.0, 0.0, 19.26], [2.85, 5.69, 19.37], [2.88, 4.29, 20.54], [-8.51, 7.11, 20.51], [-8.52, 8.54, 21.66], [0.17, 2.79, 21.75], [0.11, 0.11, 21.72], [-9.82, 5.63, 22.78], [-7.14, 5.65, 22.88], [-8.52, 5.5, 24.05], [-8.63, 7.9, 24.89], [-5.93, 8.9, 24.54], [0.09, 4.42, 24.3], [-0.01, 7.51, 6.63], [-0.04, 5.71, 6.6], [2.85, 5.62, 6.56], [-2.85, 2.89, 6.98], [-1.5, 2.9, 8.18], [-4.21, 2.89, 8.17], [-5.7, 2.95, 9.24], [-0.01, 5.7, 9.2], [-2.85, 5.7, 9.28], [-2.85, 4.25, 10.43], [-2.85, 1.44, 10.44], [-2.85, 2.85, 11.64], [0.0, 8.54, 11.74], [0.0, 5.69, 11.85], [1.42, 5.69, 13.0], [4.27, 5.69, 13.0], [2.85, 5.69, 14.15], [-2.85, 2.85, 14.25], [0.0, 2.85, 14.35], [0.0, 7.12, 15.5], [-5.69, 4.27, 15.5], [0.0, 5.69, 16.65], [2.85, 5.69, 16.76], [-2.85, 2.85, 16.86], [-1.42, 2.85, 18.01], [-4.27, 2.85, 18.01], [-5.69, 2.85, 19.16], [0.0, 5.69, 19.26], [-2.85, 5.69, 19.37], [-2.86, 4.28, 20.51], [-2.85, 1.44, 20.49], [-2.88, 2.85, 21.63], [-0.15, 8.58, 21.98], [0.05, 5.71, 21.87], [1.54, 5.68, 22.92], [4.03, 5.84, 22.31], [3.02, 5.86, 23.99], [-2.83, 2.87, 24.13], [-0.04, 2.73, 24.81], [-5.09, 3.48, 26.22], [-2.29, 3.2, 44.57], [0.4, 2.49, 43.4], [4.19, 6.27, 42.45], [0.43, 2.5, 40.48], [4.24, 6.31, 39.5], [-2.21, 3.28, 38.53], [4.24, 6.31, 36.59], [-2.21, 3.28, 35.62], [0.45, 2.52, 34.65], [-2.21, 3.28, 32.7], [0.45, 2.52, 31.73], [4.27, 6.23, 30.72], [0.74, 2.53, 28.89], [4.2, 6.33, 28.04], [-1.85, 3.24, 27.25], [-5.71, 6.61, 44.57], [-3.01, 5.9, 43.4], [-4.92, 3.99, 42.45], [-2.98, 5.92, 40.48], [-4.86, 4.04, 39.5], [-5.62, 6.69, 38.53], [-4.86, 4.04, 36.59], [-5.62, 6.69, 35.62], [-2.97, 5.93, 34.65], [-5.62, 6.69, 32.7], [-2.97, 5.93, 31.73], [-4.96, 4.15, 30.71], [-2.95, 6.09, 28.8], [-4.78, 4.16, 27.84], [-5.45, 6.49, 25.99], [-1.15, 7.75, 44.57], [1.54, 7.04, 43.4], [-0.36, 5.13, 42.45], [1.57, 7.06, 40.48], [-0.31, 5.18, 39.5], [-1.07, 7.83, 38.53], [-0.31, 5.18, 36.59], [-1.07, 7.83, 35.62], [1.59, 7.07, 34.65], [-1.07, 7.83, 32.7], [1.59, 7.07, 31.73], [-0.33, 5.14, 30.89], [1.48, 7.19, 28.99], [-0.21, 5.11, 28.22], [-1.06, 6.62, 26.18], [2.26, 4.34, 44.57], [-6.43, 9.32, 43.4], [-8.33, 7.41, 42.45], [-6.4, 9.34, 40.48], [-8.28, 7.45, 39.5], [2.35, 4.42, 38.53], [-8.28, 7.45, 36.59], [2.35, 4.42, 35.62], [-6.38, 9.35, 34.65], [2.35, 4.42, 32.7], [-6.38, 9.35, 31.73], [-8.1, 7.43, 30.71], [-6.26, 9.2, 28.09], [-8.34, 7.52, 27.25], [2.19, 5.03, 26.77], [-10.26, 5.47, 44.57], [-7.57, 4.77, 43.4], [-3.78, 8.54, 42.45], [-7.54, 4.78, 40.48], [-3.73, 8.59, 39.5], [-10.18, 5.56, 38.53], [-3.73, 8.59, 36.59], [-10.18, 5.56, 35.62], [-7.52, 4.8, 34.65], [-10.18, 5.56, 32.7], [-7.52, 4.8, 31.73], [-3.74, 8.72, 30.72], [-7.65, 4.78, 28.12], [-3.5, 8.39, 27.14], [-10.97, 6.06, 26.22]], "largest_force_eV_per_A": 0.061}, "notes_on_the_results": {"warnings": ["BaCu₂O₂'s bare levels, and so the dipole, are those of its partly filled plane, and may be far from a real surface's. So may the line-up, where the crystals hardly bond.", "Alone, the slab of Rb₂O has states deep in its gap, as a face that isn't fully reconstructed does. Its bare levels, the dipole and the work may therefore be far from a real surface's, and so may the line-up where the crystals hardly bond.", "The joined cell has rearranged, moving an atom of Cu in BaCu₂O₂ by 1.9 Å and an atom of Rb in Rb₂O by 1.4 Å, and another search could end elsewhere.", "Alone, the slab of BaCu₂O₂ has rearranged, moving an atom of Cu by 1.6 Å, much as in the joined cell. Its bare levels are that slab's, and the work is measured against it."]}, "run_times": ["structure search with the learned potential PET-MAD and D3 (195 atoms): 427 s on 16 vCPUs (AMD EPYC).", "r²SCAN+rVV10 potentials and edges of a bulk crystal in our DFT code, 2 runs (3 to 10 atoms): 6 to 9 s each on 16 vCPUs (AMD EPYC, Intel Xeon).", "HSE06 band edges of a bulk crystal in our DFT code, 2 runs (3 to 10 atoms): 5 to 7 s each on 16 vCPUs (AMD EPYC).", "r²SCAN+rVV10 relaxation of a slab in our DFT code, 3 runs (75 to 195 atoms): 119 to 1,067 s each on 16 vCPUs (Intel Xeon).", "r²SCAN+rVV10 single point of a slab in our DFT code, 3 runs (75 to 195 atoms): 101 to 704 s each on 16 vCPUs (Intel Xeon)."]}